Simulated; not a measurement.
{"series": "Core-level shifts of Cl in monoclinic ZrO₂", "what_changes": "its site, its partner and the charge", "about": "These values are gathered from the members' own records, and the series may have further members that aren't given here. A pair of members is compared in the methods that have both. The methods disagree on it if two put it in opposite orders, each by more than any stated margin, and it's otherwise too close to tell if one is within that margin. Signs are counted likewise. A percentage is null where the mean size is within the margin. Agreement between methods doesn't show that they're right.", "quantities": [{"quantity": "its Cl 2p shift, against the line of Cl_O(+1) in the same crystal, in eV", "methods_and_checks": ["Each is a ΔSCF shift in VASP, with a whole core hole, on r²SCAN's structure in a cell of 144 sites, and is positive for a higher binding energy. A small v is a vacancy. This method missed its lab check: r²SCAN's shifts of hosts' atoms were a mean 56% off those measured for the same bonds at surfaces, at interfaces and in films, mostly too large at charged defects and too small at neutral ones, and its shifts of guests were 89% off. That of Si–H in silicon had the wrong sign, and no metal's line was checked."], "members": [{"member": "Al_Zr–Cl_O(0)", "note": "The Cl has 1 Al at 2.30 Å, 2 Zr at 2.50 to 2.53 Å and 7 O at 2.71 to 2.96 Å. The site of O that holds Cl is of kind 2 of 2, which has 3 Zr at 2.05 to 2.16 Å in the perfect crystal.", "r²SCAN": -0.38, "HSE06": -0.44, "PBEsol": -0.38}, {"member": "C_O–Cl_O(+3)", "note": "The Cl has 6 Zr at 2.45 to 3.30 Å and 8 O at 2.74 to 3.09 Å. The empty site of O is of kind 2 of 2, which has 3 Zr at 2.05 to 2.16 Å in the perfect crystal. The site of O that holds Cl is of kind 2 of 2, which has 3 Zr at 2.05 to 2.16 Å in the perfect crystal.", "r²SCAN": 0.41, "HSE06": 0.41, "PBEsol": 0.38}, {"member": "C_O–Cl_O(-1)", "note": "The Cl has 4 Zr at 2.43 to 2.93 Å, 7 O at 2.60 to 3.05 Å and 1 C at 2.82 Å. The site of O that holds C is of kind 1 of 2, which has 4 Zr at 2.15 to 2.27 Å in the perfect crystal. The site of O that holds Cl is of kind 2 of 2, which has 3 Zr at 2.05 to 2.16 Å in the perfect crystal.", "r²SCAN": -0.69, "HSE06": -0.72, "PBEsol": -0.64}, {"member": "Ca_Zr–Cl_O(-1)", "note": "The Cl has 4 Zr at 2.43 to 3.25 Å, 9 O at 2.62 to 3.03 Å and 1 Ca at 2.66 Å. The site of O that holds Cl is of kind 2 of 2, which has 3 Zr at 2.05 to 2.16 Å in the perfect crystal.", "r²SCAN": -0.59, "HSE06": -0.62, "PBEsol": -0.57}, {"member": "Cl_O(+3)", "note": "The Cl has 2 O at 1.80 to 2.10 Å and 5 Zr at 2.50 to 3.30 Å. The empty site of O is of kind 2 of 2, which has 3 Zr at 2.05 to 2.16 Å in the perfect crystal. In the search for starts, the same atoms had a lower state as another defect, so this one is metastable.", "r²SCAN": 2.2, "HSE06": 2.5, "PBEsol": 2.09}, {"member": "Cl_O(-1)", "note": "The Cl has 4 Zr at 2.44 to 3.18 Å and 9 O at 2.64 to 3.10 Å. The site of O that holds Cl is of kind 2 of 2, which has 3 Zr at 2.05 to 2.16 Å in the perfect crystal. With the hole the lowest empty level lies only 0.12 eV in r²SCAN and 0.11 eV in PBEsol above the highest filled one, at this k-point, and the far atoms feel only part of the charge that they do of a hole in the perfect crystal (68% in r²SCAN and 66% in PBEsol). So some charge may have fallen towards that hole, or another final state may lie close by, and this shift is less sure.", "r²SCAN": -0.52, "HSE06": -0.63, "PBEsol": -0.47}, {"member": "Cl_O–F_O(+2)", "note": "The Cl has 5 Zr at 2.44 to 3.29 Å, 8 O at 2.64 to 3.03 Å and 1 F at 2.71 Å. The site of O that holds Cl is of kind 2 of 2, which has 3 Zr at 2.05 to 2.16 Å in the perfect crystal. The site of O that holds F is of kind 2 of 2, which has 3 Zr at 2.05 to 2.16 Å in the perfect crystal.", "r²SCAN": 0.19, "HSE06": 0.2, "PBEsol": 0.18}, {"member": "Cl_O–F_O(0)", "note": "The Cl has 4 Zr at 2.46 to 3.13 Å, 1 F at 2.59 Å and 8 O at 2.72 to 3.06 Å. The site of O that holds Cl is of kind 2 of 2, which has 3 Zr at 2.05 to 2.16 Å in the perfect crystal. The site of O that holds F is of kind 2 of 2, which has 3 Zr at 2.05 to 2.16 Å in the perfect crystal.", "r²SCAN": -0.35, "HSE06": -0.43, "PBEsol": -0.3}, {"member": "Cl_O–F_i(+2)", "note": "The Cl has 2 O at 1.78 to 2.05 Å and 5 Zr at 2.47 to 3.23 Å. The site of O that holds F is of kind 2 of 2, which has 3 Zr at 2.05 to 2.16 Å in the perfect crystal.", "r²SCAN": 1.82, "HSE06": 2.06, "PBEsol": 1.73}, {"member": "Cl_O–F_i(0)", "note": "The Cl has 4 Zr at 2.48 to 2.90 Å, 1 F at 2.54 Å and 9 O at 2.55 to 3.02 Å. The empty site of O is of kind 2 of 2, which has 3 Zr at 2.05 to 2.16 Å in the perfect crystal.", "r²SCAN": -0.52, "HSE06": -0.52, "PBEsol": -0.48}, {"member": "Cl_O–Ga_Zr(-2)", "note": "The Cl has 1 Ga at 2.54 Å, 4 Zr at 2.56 to 3.11 Å and 9 O at 2.75 to 3.10 Å. The empty site of O is of kind 2 of 2, which has 3 Zr at 2.05 to 2.16 Å in the perfect crystal.", "r²SCAN": -1.27, "HSE06": -1.35, "PBEsol": -1.2}, {"member": "Cl_O–Ga_Zr(0)", "note": "The Cl has 1 Ga at 2.31 Å, 2 Zr at 2.49 to 2.53 Å and 7 O at 2.70 to 2.97 Å. The site of O that holds Cl is of kind 2 of 2, which has 3 Zr at 2.05 to 2.16 Å in the perfect crystal.", "r²SCAN": -0.36, "HSE06": -0.4, "PBEsol": -0.36}, {"member": "Cl_O–Ge_Zr(+1)", "note": "The Cl has 1 Ge at 2.32 Å, 2 Zr at 2.50 to 2.53 Å and 8 O at 2.70 to 2.99 Å. The site of O that holds Cl is of kind 2 of 2, which has 3 Zr at 2.05 to 2.16 Å in the perfect crystal.", "r²SCAN": -0.08, "HSE06": -0.12, "PBEsol": -0.1}, {"member": "Cl_O–Ge_Zr(-1)", "note": "The Cl has 4 Zr at 2.40 to 3.24 Å, 1 Ge at 2.49 Å and 6 O at 2.74 to 2.97 Å. The site of O that holds Cl is of kind 2 of 2, which has 3 Zr at 2.05 to 2.16 Å in the perfect crystal.", "r²SCAN": -1.0, "HSE06": -1.07, "PBEsol": -0.93}, {"member": "Cl_O–H_i(+2)", "note": "The Cl has 5 Zr at 2.44 to 3.29 Å and 9 O at 2.64 to 3.08 Å. A list of an atom's neighbours stops at twelve or fourteen, and may skip mere contacts, so more atoms can lie within its range of lengths. The site of O that holds Cl is of kind 2 of 2, which has 3 Zr at 2.05 to 2.16 Å in the perfect crystal.", "r²SCAN": 0.26, "HSE06": 0.27, "PBEsol": 0.25}, {"member": "Cl_O–H_i(0)", "note": "The Cl has 5 Zr at 2.44 to 3.19 Å and 9 O at 2.56 to 3.02 Å. The empty site of O is of kind 2 of 2, which has 3 Zr at 2.05 to 2.16 Å in the perfect crystal.", "r²SCAN": -0.37, "HSE06": -0.38, "PBEsol": -0.34}, {"member": "Cl_O–Hf_Zr(+1)", "note": "The Cl has 1 Hf at 2.42 Å, 4 Zr at 2.43 to 3.30 Å and 9 O at 2.65 to 3.07 Å. The site of O that holds Cl is of kind 2 of 2, which has 3 Zr at 2.05 to 2.16 Å in the perfect crystal.", "r²SCAN": 0.04, "HSE06": 0.03, "PBEsol": 0.04}, {"member": "Cl_O–La_Zr(+2)", "note": "The Cl has 2 O at 1.81 to 2.05 Å, 3 Zr at 2.51 to 3.23 Å and 1 La at 2.85 Å. The empty site of O is of kind 2 of 2, which has 3 Zr at 2.05 to 2.16 Å in the perfect crystal.", "r²SCAN": 2.02, "HSE06": 2.28, "PBEsol": 1.92}, {"member": "Cl_O–La_Zr(0)", "note": "The Cl has 3 Zr at 2.46 to 3.00 Å, 10 O at 2.60 to 3.13 Å and 1 La at 2.80 Å. A list of an atom's neighbours stops at twelve or fourteen, and may skip mere contacts, so more atoms can lie within its range of lengths. The site of O that holds Cl is of kind 2 of 2, which has 3 Zr at 2.05 to 2.16 Å in the perfect crystal.", "r²SCAN": -0.29, "HSE06": -0.3, "PBEsol": -0.28}, {"member": "Cl_O–Mg_Zr(+3)", "note": "The Cl has 2 O at 1.64 to 1.65 Å, 1 Mg at 2.44 Å and 4 Zr at 2.82 to 3.16 Å. The empty site of O is of kind 2 of 2, which has 3 Zr at 2.05 to 2.16 Å in the perfect crystal.", "r²SCAN": 4.42, "HSE06": 4.8, "PBEsol": 4.18}, {"member": "Cl_O–Mg_Zr(-1)", "note": "The Cl has 1 Mg at 2.32 Å, 2 Zr at 2.46 to 2.54 Å and 6 O at 2.70 to 2.96 Å. The site of O that holds Cl is of kind 2 of 2, which has 3 Zr at 2.05 to 2.16 Å in the perfect crystal.", "r²SCAN": -0.67, "HSE06": -0.73, "PBEsol": -0.65}, {"member": "Cl_O–N_O(0)", "note": "The Cl has 5 Zr at 2.44 to 3.29 Å and 9 O at 2.63 to 3.04 Å. The site of O that holds Cl is of kind 2 of 2, which has 3 Zr at 2.05 to 2.16 Å in the perfect crystal. The site of O that holds N is of kind 1 of 2, which has 4 Zr at 2.15 to 2.27 Å in the perfect crystal.", "r²SCAN": -0.17, "HSE06": -0.17, "PBEsol": -0.16}, {"member": "Cl_O–Nb_Zr(-2)", "note": "The Cl has 3 Zr at 2.45 to 3.27 Å, 1 Nb at 2.46 Å and 8 O at 2.67 to 3.14 Å. The site of O that holds Cl is of kind 2 of 2, which has 3 Zr at 2.05 to 2.16 Å in the perfect crystal.", "r²SCAN": -0.95, "HSE06": -1.03, "PBEsol": -0.86}, {"member": "Cl_O–O_i(+1)", "note": "The Cl has 4 Zr at 2.45 to 2.93 Å and 10 O at 2.59 to 3.10 Å. The site of O that holds Cl is of kind 2 of 2, which has 3 Zr at 2.05 to 2.16 Å in the perfect crystal.", "r²SCAN": -0.12, "HSE06": -0.11, "PBEsol": -0.1}, {"member": "Cl_O–O_i(-1)", "note": "The Cl has 4 Zr at 2.47 to 2.84 Å and 10 O at 2.53 to 3.05 Å. The empty site of O is of kind 2 of 2, which has 3 Zr at 2.05 to 2.16 Å in the perfect crystal.", "r²SCAN": -0.64, "HSE06": -0.66, "PBEsol": -0.6}, {"member": "Cl_O–Sc_Zr(+2)", "note": "The Cl has 2 O at 1.73 to 2.25 Å, 1 Sc at 2.45 Å and 4 Zr at 2.69 to 3.25 Å. The empty site of O is of kind 2 of 2, which has 3 Zr at 2.05 to 2.16 Å in the perfect crystal.", "r²SCAN": 2.0, "HSE06": 2.26, "PBEsol": 1.88}, {"member": "Cl_O–Sc_Zr(0)", "note": "The Cl has 1 Sc at 2.39 Å, 4 Zr at 2.43 to 3.30 Å and 8 O at 2.67 to 3.00 Å. The site of O that holds Cl is of kind 2 of 2, which has 3 Zr at 2.05 to 2.16 Å in the perfect crystal.", "r²SCAN": -0.35, "HSE06": -0.36, "PBEsol": -0.33}, {"member": "Cl_O–Si_Zr(+1)", "note": "The Cl has 1 Si at 2.32 Å, 2 Zr at 2.52 to 2.54 Å and 7 O at 2.71 to 2.96 Å. The site of O that holds Cl is of kind 2 of 2, which has 3 Zr at 2.05 to 2.16 Å in the perfect crystal.", "r²SCAN": -0.26, "HSE06": -0.31, "PBEsol": -0.26}, {"member": "Cl_O–Si_Zr(-1)", "note": "The Cl has 4 Zr at 2.55 to 3.13 Å, 1 Si at 2.68 Å and 9 O at 2.78 to 3.09 Å. The site of O that holds Cl is of kind 2 of 2, which has 3 Zr at 2.05 to 2.16 Å in the perfect crystal.", "r²SCAN": -1.19, "HSE06": -1.27, "PBEsol": -1.1}, {"member": "Cl_O–Sr_Zr(+3)", "note": "The Cl has 4 O at 1.71 to 2.11 Å, 3 Zr at 2.55 to 3.11 Å and 1 Sr at 3.09 Å. The empty site of O is of kind 2 of 2, which has 3 Zr at 2.05 to 2.16 Å in the perfect crystal.", "r²SCAN": 4.22, "HSE06": 4.65, "PBEsol": 4.03}, {"member": "Cl_O–Sr_Zr(-1)", "note": "The Cl has 4 Zr at 2.45 to 3.27 Å, 9 O at 2.60 to 3.02 Å and 1 Sr at 2.75 Å. The site of O that holds Cl is of kind 2 of 2, which has 3 Zr at 2.05 to 2.16 Å in the perfect crystal.", "r²SCAN": -0.56, "HSE06": -0.6, "PBEsol": -0.55}, {"member": "Cl_O–Ta_Zr(-2)", "note": "The Cl has 3 Zr at 2.44 to 3.31 Å, 1 Ta at 2.46 Å and 8 O at 2.66 to 3.13 Å. The site of O that holds Cl is of kind 2 of 2, which has 3 Zr at 2.05 to 2.16 Å in the perfect crystal.", "r²SCAN": -0.89, "HSE06": -0.96, "PBEsol": -0.82}, {"member": "Cl_O–Y_Zr(0)", "note": "The Cl has 4 Zr at 2.44 to 3.28 Å, 9 O at 2.62 to 3.02 Å and 1 Y at 2.69 Å. The site of O that holds Cl is of kind 2 of 2, which has 3 Zr at 2.05 to 2.16 Å in the perfect crystal.", "r²SCAN": -0.25, "HSE06": -0.27, "PBEsol": -0.25}, {"member": "Cl_O–v_O(+1)", "note": "The Cl has 4 Zr at 2.48 to 2.72 Å and 7 O at 2.58 to 3.06 Å. The empty site of O is of kind 2 of 2, which has 3 Zr at 2.05 to 2.16 Å in the perfect crystal. The empty site of O is of kind 2 of 2, which has 3 Zr at 2.05 to 2.16 Å in the perfect crystal.", "r²SCAN": 0.11, "HSE06": 0.1, "PBEsol": 0.12}, {"member": "Cl_O–v_O(+3)", "note": "The Cl has 4 Zr at 2.51 to 2.86 Å and 6 O at 2.64 to 3.11 Å. The empty site of O is of kind 2 of 2, which has 3 Zr at 2.05 to 2.16 Å in the perfect crystal. The empty site of O is of kind 2 of 2, which has 3 Zr at 2.05 to 2.16 Å in the perfect crystal.", "r²SCAN": 0.73, "HSE06": 0.75, "PBEsol": 0.68}, {"member": "Cl_O–v_O(-1)", "note": "The Cl has 5 Zr at 2.43 to 3.30 Å and 8 O at 2.71 to 3.08 Å. The empty site of O is of kind 2 of 2, which has 3 Zr at 2.05 to 2.16 Å in the perfect crystal. The site of O that holds Cl is of kind 2 of 2, which has 3 Zr at 2.05 to 2.16 Å in the perfect crystal.", "r²SCAN": -0.56, "HSE06": -0.65, "PBEsol": -0.5}, {"member": "Cl_O–v_Zr(-1)", "note": "The Cl has 1 O at 1.67 Å and 2 Zr at 2.94 to 3.25 Å. The empty site of O is of kind 2 of 2, which has 3 Zr at 2.05 to 2.16 Å in the perfect crystal.", "r²SCAN": 0.76, "HSE06": 0.87, "PBEsol": 0.67}, {"member": "Cl_O–v_Zr(-3)", "note": "The Cl has 2 Zr at 2.50 to 2.59 Å and 9 O at 2.74 to 3.15 Å. The site of O that holds Cl is of kind 2 of 2, which has 3 Zr at 2.05 to 2.16 Å in the perfect crystal.", "r²SCAN": -1.72, "HSE06": -1.81, "PBEsol": -1.66}], "agreement": {"margin": 0.1, "all methods": {"on_each_member's_sign": {"agree": 34, "disagree": 0, "too_close_to_tell": 4}, "on_each_pair's_order": {"agree": 637, "disagree": 0, "too_close_to_tell": 66}}, "HSE06 against r²SCAN": {"on_each_member's_sign": {"agree": 35, "disagree": 0, "too_close_to_tell": 3}, "on_each_pair's_order": {"agree": 641, "disagree": 0, "too_close_to_tell": 62}, "mean_difference": 0.0221, "mean_absolute_difference_as_percent_of_the_mean_size": 9.5, "mean_absolute_difference_in_changes_between_members_as_percent_of_their_mean_size": 9.9}, "PBEsol against r²SCAN": {"on_each_member's_sign": {"agree": 35, "disagree": 0, "too_close_to_tell": 3}, "on_each_pair's_order": {"agree": 643, "disagree": 0, "too_close_to_tell": 60}, "mean_difference": -0.00447, "mean_absolute_difference_as_percent_of_the_mean_size": 5.7, "mean_absolute_difference_in_changes_between_members_as_percent_of_their_mean_size": 5.9}}}]}